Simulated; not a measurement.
{"material": "P4₂/nmc ZrO₂(001) on P-43m Cu₃TaSe₄(100)", "family": "junctions of semiconductors and insulators", "design": {"substrate": "Cu3TaSe4", "film": "ZrO2 P4_2/nmc", "fit": 1}, "method": "One abrupt interface between two stoichiometric slabs in vacuum, at 0 K, with the film strained to the substrate. Indices are on the axes of each space group's standard setting. Each crystal was relaxed beforehand in r²SCAN+rVV10 in VASP. The learned potential PET-MAD ranked its faces and endings, and with D3 chose the arrangement, and but for magnetic metals and some other magnets set the film's thinning and inner displacements and each slab's far face, which DFT holds as they are. r²SCAN+rVV10 in our DFT code (PAW, 480 eV, dipole correction) relaxed up to 6 Å on each side of the interface, and the same atoms of each slab alone, for up to three pairs of endings. The values are those of the pair with the highest work of separation less the cost of its two cuts, which is the potential's less what the bare slabs gain in DFT. That pair's bare substrate is then looked up in a table, made once beforehand, of the slabs that this library's calculations relaxed for the same cut of that face. The lowest in the same cell and on the same k-mesh is taken, unless one on another mesh, or in a smaller cell that tiles this one, is clearly lower. Any with more paired anions is passed over. The table's slab is run as it stands, in this cell and on this k-mesh, and here it's 0.20 J/m² lower than the search's own. So the work of separation, the substrate's bare levels and the dipole are that slab's. The bare film is the search's own, and may not be its lowest. The film is then joined to that slab again, as it is wherever under 0.5 J/m² of work is left. On that build the new cell ends 0.11 J/m² above the first, so the first is reported, with none of its values from that build. The field that carries the joined cell's band edges to the interface is still fitted with the search's own slab. Band edges are those of the unstrained bulk crystals in HSE06, plus any spin–orbit shift, lined up by the atoms' potentials in each slab's middle, and followed to the interface along any field there. The spin–orbit shifts of Cu₃TaSe₄ and ZrO₂ are from r²SCAN in VASP.", "check_against_measurements": {"summary": "The valence offsets were compared with published measurements on 103 pairs, whatever face was measured, and the conduction offsets on 40, many of them derived from measured gaps. They were 0.91 and 0.93 eV off (root mean square). Half of the valence offsets were within 0.38 eV, but 19 missed by over 1 eV, and the worst by 3.9 eV. Sorted afterwards, those with a face that is said to be made neutral by a partly filled plane, or with a warning of a field, did no better than predicting no change, and those with a gap of over 6 eV were about 1.2 eV off. The work and the dipole are unchecked. About a fifth of the library was added after this comparison: most of its magnets, ordered alloys and semimetals, every crystal of over 24 atoms, and those with Pr, Nd or a noble gas.", "properties": {"valence offset": {"bar": "missed, with a mean error in a change of 0.92 eV, against a bar of 0.35 and 1.76 for predicting no change", "least_change_taken_as_resolved": "0.95 eV"}, "conduction offset": {"bar": "missed, with a mean error in a change of 0.70 eV, against a bar of 0.35 and 1.42 for predicting no change", "least_change_taken_as_resolved": "0.95 eV"}}}, "warnings": ["Nothing tests how far the two crystals would react in time, or whether this interface could be grown. Other faces, endings or oxygen contents can give very different values."], "caution": "Some of these results are doubtful; see the notes after them.", "substrate": {"formula": "Cu3TaSe4", "space_group": "P-43m", "lattice_lengths_A": [5.619, 5.619, 5.619], "face": "(100)", "cells_in_the_ending": 2, "outer_planes_before_relaxing": "Cu, Se₄ at 1.4 Å, Cu₄Ta₂ at 2.8 Å", "on_the_relaxed_bare_face": "each element's outermost atom lies at a depth of 0.0 Å for Se, 1.4 Å for Cu and 1.5 Å for Ta", "hse06_gap_eV": 2.39, "r2scan_rvv10_gap_without_spin_orbit_coupling_eV": 1.74, "spin_orbit_coupling_included": true, "bare_ionisation_energy_eV": 6.19, "bare_electron_affinity_eV": 3.8}, "film": {"formula": "ZrO2", "space_group": "P4_2/nmc", "lattice_lengths_A": [3.596, 3.596, 5.201], "face": "(001)", "cells_in_the_ending": 1, "outer_planes_before_relaxing": "O, Zr at 1.0 Å, O at 2.1 Å, O at 2.6 Å", "on_the_relaxed_bare_face": "each element's outermost atom lies at a depth of 0.0 Å for O and 1.0 Å for Zr", "note": "The lattice lengths are the unstrained crystal's, and the bare levels the strained film's.", "hse06_gap_eV": 5.69, "r2scan_rvv10_gap_without_spin_orbit_coupling_eV": 4.58, "spin_orbit_coupling_included": true, "bare_ionisation_energy_eV": 8.91, "bare_electron_affinity_eV": 3.22}, "fit": "5 cells of ZrO₂(001) on 2 of Cu₃TaSe₄(100), with [120] along [011], in 63.2 Å² and 169 atoms; the film is strained by −1.2% and −1.2% in the plane and +0.6% along its normal", "values": {"valence_offset_eV": -3.83, "conduction_offset_eV": -0.53, "work_of_separation_J_per_m2": 0.34, "shortest_distance_across_A": 2.08, "interface_dipole_eV": -1.11, "alignment": "staggered (type II), with the lower conduction edge in ZrO₂ and the higher valence edge in Cu₃TaSe₄"}, "standard_errors": {}, "definitions": {"valence_offset_eV": "The film's valence edge less the substrate's.", "conduction_offset_eV": "The film's conduction edge less the substrate's.", "work_of_separation_J_per_m2": "The energy to part the interface into two relaxed slabs, with the film still strained.", "shortest_distance_across_A": "The shortest distance between an atom of the substrate and one of the film.", "interface_dipole_eV": "How far joining raises the film's levels against the substrate's, from where a common vacuum level puts them."}, "search": ["the learned potential PET-MAD, with D3's dispersion, relaxed 32 placings, and has a work of separation of 0.68 J/m² for this one, against its own bare slabs", "Cu₃TaSe₄(100) is made neutral by a partly filled outer plane, and ends, before relaxing and in 2 cells of its face, in Cu, Se₄ at 1.4 Å, Cu₄Ta₂ at 2.8 Å", "ZrO₂ ends, before relaxing and in one cell of its face, in O, Zr at 1.0 Å, O at 2.1 Å, O at 2.6 Å"], "other_endings": [], "bonding": "shortest distance across 2.08 Å (O–Cu, the film's atom first); contacts within 1.17 times their covalent radii and 0.7 Å of both atoms' shortest: O–Cu 3.2 per nm² at 2.08–2.11 Å", "structure": {"cell_A": [[5.619, 5.619, 0.0], [-5.619, 5.619, 0.0], [0.0, 0.0, 56.0]], "symbols": "Cu Se Se Se Se Cu Cu Ta Cu Cu Ta Se Se Se Se Cu Cu Se Se Se Se Cu Cu Ta Cu Cu Ta Se Se Se Se Cu Cu Se Se Se Se Cu Cu Ta Cu Cu Ta Se Se Se Se Cu Cu Se Se Se Se Cu Cu Ta Cu Cu Ta Se Se Se Se Cu O Zr O O Zr O O Zr O O Zr O O Zr O O Zr O O Zr O O Zr O O Zr O O Zr O O Zr O O Zr O O Zr O O Zr O O Zr O O Zr O O Zr O O Zr O O Zr O O Zr O O Zr O O Zr O O Zr O O Zr O O Zr O O Zr O O Zr O O Zr O O Zr O O Zr O O Zr O O Zr O O Zr O O Zr O O Zr O", "substrate_atoms": 64, "positions_from_the_learned_potential_A": [[2.8, 2.81, 7.43], [4.24, 4.24, 8.56], [1.37, 1.38, 8.56], [-1.39, 4.23, 8.52], [1.39, 7.01, 8.52], [0.0, 8.36, 9.96], [2.74, 5.62, 9.96], [2.81, 2.81, 10.01], [-0.0, 2.87, 9.96], [-2.76, 5.61, 9.95], [2.81, 8.43, 9.86], [1.39, 4.22, 11.4], [-1.4, 7.01, 11.39], [1.41, 9.82, 11.32], [4.2, 7.03, 11.32], [-2.81, 8.43, 12.76], [2.81, 8.43, 12.76], [4.22, 4.22, 14.15], [-4.22, 7.02, 14.15], [-1.4, 4.22, 14.15], [1.4, 7.02, 14.15], [-0.0, 8.43, 15.56], [2.81, 5.62, 15.56], [-2.81, 8.43, 15.56], [0.0, 2.81, 15.56], [-2.81, 5.62, 15.56], [2.81, 8.43, 15.56], [1.4, 4.22, 16.98], [-1.4, 7.02, 16.98], [-4.22, 4.22, 16.98], [-1.4, 1.4, 16.98], [-2.81, 8.43, 18.37], [2.81, 8.43, 18.37], [4.22, 4.22, 19.77], [-4.22, 7.02, 19.77], [-1.4, 4.22, 19.77], [1.4, 7.02, 19.77], [-0.0, 8.43, 21.18], [2.81, 5.62, 21.18], [-2.81, 8.43, 21.18], [0.0, 2.81, 21.18], [-2.81, 5.62, 21.18], [2.81, 8.43, 21.18], [1.4, 4.22, 22.6], [-1.4, 7.02, 22.6], [-4.22, 4.22, 22.6], [-1.4, 1.4, 22.6], [2.82, 2.84, 24.0], [2.8, 8.4, 23.98], [4.12, 4.3, 25.43], [-4.2, 7.02, 25.35], [-1.32, 4.1, 25.34], [1.39, 7.01, 25.38], [0.01, 8.5, 26.69], [2.64, 5.6, 26.94], [-2.8, 8.39, 26.84], [-0.02, 2.69, 26.85], [-2.68, 5.62, 26.6], [2.79, 8.44, 26.78], [1.35, 4.03, 28.3], [-1.26, 6.95, 28.0], [-4.22, 4.4, 28.03], [4.08, 7.04, 28.31], [-2.74, 3.16, 29.52], [-1.07, 9.48, 48.57], [2.86, 3.3, 47.6], [2.3, 4.99, 46.65], [-1.07, 9.49, 45.93], [4.0, 5.56, 44.95], [2.31, 5.01, 43.93], [-1.06, 9.5, 43.34], [2.87, 3.32, 42.31], [2.31, 5.0, 41.26], [-1.06, 9.5, 40.75], [4.0, 5.56, 39.7], [2.31, 5.0, 38.65], [-1.06, 9.5, 38.13], [2.87, 3.32, 37.08], [2.31, 5.0, 36.04], [-1.06, 9.5, 35.45], [4.0, 5.58, 34.46], [2.29, 5.07, 33.45], [-1.07, 9.56, 32.73], [2.85, 3.41, 31.79], [2.4, 5.14, 30.84], [1.17, 2.74, 48.57], [-0.51, 2.18, 47.6], [-1.07, 3.86, 46.65], [1.18, 2.74, 45.93], [0.63, 4.43, 44.95], [-1.06, 3.88, 43.93], [1.19, 2.76, 43.34], [-0.5, 2.19, 42.31], [-1.06, 3.88, 41.26], [1.19, 2.75, 40.75], [0.63, 4.44, 39.7], [-1.06, 3.88, 38.65], [1.19, 2.76, 38.13], [-0.5, 2.19, 37.08], [-1.06, 3.88, 36.03], [1.18, 2.75, 35.44], [0.61, 4.43, 34.44], [-1.09, 3.96, 33.42], [1.13, 2.88, 32.67], [-0.53, 2.23, 31.76], [-1.29, 3.92, 30.77], [0.05, 6.11, 48.57], [-1.64, 5.55, 47.6], [-2.2, 7.24, 46.65], [0.05, 6.11, 45.93], [-0.49, 7.8, 44.95], [-2.18, 7.25, 43.93], [0.06, 6.13, 43.34], [-1.62, 5.56, 42.31], [-2.18, 7.25, 41.26], [0.06, 6.13, 40.75], [-0.5, 7.81, 39.7], [-2.19, 7.25, 38.65], [0.06, 6.13, 38.13], [-1.62, 5.56, 37.08], [-2.18, 7.25, 36.04], [0.05, 6.13, 35.44], [-0.5, 7.82, 34.45], [-2.22, 7.33, 33.45], [0.03, 6.2, 32.7], [-1.68, 5.67, 31.8], [-2.23, 7.34, 30.84], [-3.32, 4.99, 48.57], [0.61, 10.05, 47.6], [0.05, 0.49, 46.65], [-3.32, 4.99, 45.93], [-3.86, 6.68, 44.95], [0.06, 0.51, 43.93], [-3.31, 5.01, 43.34], [0.63, 10.06, 42.31], [0.07, 0.51, 41.26], [-3.31, 5.0, 40.75], [-3.87, 6.69, 39.7], [0.06, 0.51, 38.65], [-3.31, 5.0, 38.13], [0.63, 10.06, 37.08], [0.06, 0.51, 36.03], [-3.31, 5.0, 35.48], [-3.87, 6.67, 34.47], [0.05, 0.57, 33.44], [-3.34, 5.09, 32.78], [0.62, 10.13, 31.82], [0.11, 0.56, 30.84], [3.42, 7.24, 48.57], [1.74, 6.67, 47.6], [1.17, 8.36, 46.65], [3.42, 7.24, 45.93], [-2.74, 3.31, 44.95], [1.19, 8.38, 43.93], [3.43, 7.25, 43.34], [1.75, 6.69, 42.31], [1.19, 8.37, 41.26], [3.44, 7.25, 40.75], [-2.75, 3.31, 39.7], [1.19, 8.37, 38.65], [3.43, 7.25, 38.13], [1.75, 6.69, 37.08], [1.17, 8.37, 36.04], [3.43, 7.25, 35.47], [-2.73, 3.32, 34.46], [1.18, 8.43, 33.44], [3.45, 7.32, 32.78], [1.77, 6.73, 31.85], [1.3, 8.44, 30.82]], "relaxed_positions_A": [[2.8, 2.81, 7.43], [4.24, 4.24, 8.56], [1.37, 1.38, 8.56], [-1.39, 4.23, 8.52], [1.39, 7.01, 8.52], [0.0, 8.36, 9.96], [2.74, 5.62, 9.96], [2.81, 2.81, 10.01], [-0.0, 2.87, 9.96], [-2.76, 5.61, 9.95], [2.81, 8.43, 9.86], [1.39, 4.22, 11.4], [-1.4, 7.01, 11.39], [1.41, 9.82, 11.32], [4.2, 7.03, 11.32], [-2.81, 8.43, 12.76], [2.81, 8.43, 12.76], [4.22, 4.22, 14.15], [-4.22, 7.02, 14.15], [-1.4, 4.22, 14.15], [1.4, 7.02, 14.15], [0.0, 8.43, 15.56], [2.81, 5.62, 15.56], [-2.81, 8.43, 15.56], [0.0, 2.81, 15.56], [-2.81, 5.62, 15.56], [2.81, 8.43, 15.56], [1.4, 4.22, 16.98], [-1.4, 7.02, 16.98], [-4.22, 4.22, 16.98], [-1.4, 1.4, 16.98], [-2.81, 8.43, 18.37], [2.81, 8.43, 18.37], [4.22, 4.22, 19.77], [-4.22, 7.02, 19.77], [-1.4, 4.22, 19.77], [1.4, 7.02, 19.77], [0.0, 8.43, 21.18], [2.81, 5.62, 21.18], [-2.81, 8.43, 21.18], [0.0, 2.81, 21.18], [-2.81, 5.62, 21.18], [2.81, 8.43, 21.18], [1.4, 4.22, 22.6], [-1.4, 7.02, 22.6], [-4.22, 4.22, 22.6], [-1.4, 1.4, 22.6], [2.82, 2.84, 24.0], [2.8, 8.4, 23.97], [4.14, 4.3, 25.43], [-4.2, 7.0, 25.35], [-1.32, 4.12, 25.33], [1.38, 7.02, 25.38], [0.0, 8.5, 26.72], [2.65, 5.59, 26.91], [-2.8, 8.39, 26.83], [-0.01, 2.71, 26.82], [-2.66, 5.63, 26.62], [2.8, 8.45, 26.76], [1.35, 4.05, 28.28], [-1.28, 6.98, 28.05], [-4.18, 4.39, 28.07], [4.09, 7.03, 28.3], [-2.75, 3.1, 29.53], [-1.09, 9.52, 48.58], [2.84, 3.34, 47.62], [2.28, 5.03, 46.66], [-1.09, 9.53, 45.95], [3.98, 5.6, 44.96], [2.29, 5.05, 43.94], [-1.08, 9.54, 43.35], [2.85, 3.36, 42.33], [2.29, 5.04, 41.28], [-1.08, 9.54, 40.77], [3.98, 5.6, 39.71], [2.29, 5.04, 38.66], [-1.08, 9.54, 38.15], [2.85, 3.36, 37.1], [2.29, 5.04, 36.07], [-1.08, 9.54, 35.48], [3.98, 5.61, 34.47], [2.29, 5.06, 33.48], [-1.07, 9.53, 32.76], [2.84, 3.39, 31.8], [2.42, 5.12, 30.88], [1.15, 2.78, 48.58], [-0.53, 2.22, 47.62], [-1.1, 3.9, 46.66], [1.16, 2.78, 45.95], [0.61, 4.47, 44.96], [-1.08, 3.92, 43.94], [1.16, 2.8, 43.35], [-0.52, 2.23, 42.33], [-1.08, 3.92, 41.28], [1.17, 2.79, 40.77], [0.61, 4.48, 39.71], [-1.08, 3.92, 38.66], [1.17, 2.8, 38.15], [-0.52, 2.23, 37.1], [-1.08, 3.92, 36.06], [1.16, 2.79, 35.47], [0.59, 4.47, 34.45], [-1.1, 3.95, 33.46], [1.12, 2.85, 32.71], [-0.54, 2.22, 31.76], [-1.29, 3.9, 30.82], [0.03, 6.15, 48.58], [-1.66, 5.59, 47.62], [-2.22, 7.28, 46.66], [0.03, 6.15, 45.95], [-0.51, 7.84, 44.96], [-2.2, 7.29, 43.94], [0.04, 6.17, 43.35], [-1.64, 5.6, 42.33], [-2.2, 7.29, 41.28], [0.04, 6.17, 40.77], [-0.52, 7.85, 39.71], [-2.21, 7.29, 38.66], [0.04, 6.17, 38.15], [-1.64, 5.6, 37.1], [-2.21, 7.29, 36.07], [0.04, 6.17, 35.47], [-0.52, 7.86, 34.46], [-2.22, 7.31, 33.48], [0.03, 6.18, 32.72], [-1.69, 5.65, 31.81], [-2.27, 7.31, 30.89], [-3.34, 5.03, 48.58], [0.59, 10.09, 47.62], [0.03, 0.53, 46.66], [-3.34, 5.03, 45.95], [-3.88, 6.72, 44.96], [0.04, 0.55, 43.94], [-3.33, 5.05, 43.35], [0.6, 10.1, 42.33], [0.04, 0.55, 41.28], [-3.33, 5.04, 40.77], [-3.89, 6.73, 39.71], [0.04, 0.55, 38.66], [-3.33, 5.04, 38.15], [0.6, 10.1, 37.1], [0.04, 0.55, 36.06], [-3.33, 5.04, 35.5], [-3.89, 6.71, 34.47], [0.05, 0.54, 33.47], [-3.34, 5.06, 32.81], [0.61, 10.13, 31.82], [0.1, 0.55, 30.86], [3.4, 7.28, 48.58], [1.71, 6.71, 47.62], [1.15, 8.4, 46.66], [3.4, 7.28, 45.95], [-2.76, 3.35, 44.96], [1.17, 8.42, 43.94], [3.41, 7.29, 43.35], [1.73, 6.73, 42.33], [1.17, 8.41, 41.28], [3.42, 7.29, 40.77], [-2.77, 3.35, 39.71], [1.17, 8.41, 38.66], [3.41, 7.29, 38.15], [1.73, 6.73, 37.1], [1.16, 8.41, 36.07], [3.42, 7.29, 35.5], [-2.76, 3.36, 34.47], [1.18, 8.4, 33.48], [3.45, 7.3, 32.82], [1.77, 6.72, 31.84], [1.3, 8.44, 30.86]], "largest_force_eV_per_A": 0.038}, "notes_on_the_results": {"warnings": ["Cu₃TaSe₄'s bare levels, and so the dipole, are those of its partly filled plane, and may be far from a real surface's. So may the line-up, where the crystals hardly bond.", "Alone, the slab of Cu₃TaSe₄ has rearranged, moving an atom of Cu by 4.0 Å. Its bare levels are that slab's, and the work is measured against it.", "The comparison with measurements had each search's own bare slabs and joined cell, so it doesn't test a work that is found this way."]}, "run_times": ["structure search with the learned potential PET-MAD and D3 (169 atoms): 428 s on 16 vCPUs (AMD EPYC).", "r²SCAN+rVV10 potentials and edges of a bulk crystal in our DFT code, 2 runs (6 to 8 atoms): 4 to 5 s each on 16 vCPUs (AMD EPYC).", "HSE06 band edges of a bulk crystal in our DFT code, 2 runs (6 to 8 atoms): 6 to 12 s each on 16 vCPUs (AMD EPYC).", "r²SCAN+rVV10 relaxation of a slab in our DFT code, 3 runs (64 to 169 atoms): 41 to 769 s each on 16 vCPUs (AMD EPYC).", "r²SCAN+rVV10 single point of a slab in our DFT code, 3 runs (64 to 169 atoms): 40 to 524 s each on 16 vCPUs (AMD EPYC).", "r²SCAN+rVV10 single point of the table's slab in our DFT code (64 atoms): 102 s on 16 vCPUs (AMD EPYC).", "r²SCAN+rVV10 single point of a slab in our DFT code, 2 runs (169 atoms): 411 to 650 s each on 32 vCPUs (Intel Xeon).", "r²SCAN+rVV10 single point of a slab in our DFT code, 2 runs (64 to 105 atoms): 79 to 109 s each on 16 vCPUs (Intel Xeon).", "potentials and band edges of a bulk crystal in our DFT code, in r²SCAN+rVV10, 2 runs (6 to 8 atoms): 7 to 11 s each on 16 vCPUs (AMD EPYC, Intel Xeon).", "search of a film's placings with the learned potential PET-MAD and D3 (169 atoms): 89 s on 16 vCPUs (AMD EPYC).", "r²SCAN+rVV10 relaxation of a slab in our DFT code (169 atoms): 410 s on 16 vCPUs (Intel Xeon).", "HSE06 band edges of Cu₃TaSe₄, at listed points and over the zone, in our DFT code (8 atoms): 18 s on 16 vCPUs (AMD EPYC).", "HSE06 band edges of ZrO₂, at listed points and over the zone, in our DFT code (6 atoms): 6 s on 16 vCPUs (Intel Xeon)."]}